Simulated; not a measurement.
{"series": "Local modes of Si_Al–O_i in α-Al₂O₃, by charge", "what_changes": "the charge", "about": "These values are gathered from the members' own records, and the series may have further members that aren't given here. A pair of members is compared in the methods that have both. The methods disagree on it if two put it in opposite orders, each by more than any stated margin, and it's otherwise too close to tell if one is within that margin. Signs are counted likewise. A percentage is null where the mean size is within the margin. Agreement between methods doesn't show that they're right.", "quantities": [{"quantity": "the harmonic wavenumber of the highest local vibrational mode of the defect's light atoms and their neighbours, in cm⁻¹", "methods_and_checks": ["Plane-wave PAW DFT in VASP, by finite displacements, in cells of 64 to 224 sites. Each method relaxes the defect itself, on one fixed lattice. A mode counts as local only outside the host's phonon bands, so a defect with none may still vibrate faster than one whose mode lies in a gap between them. Another method's value is for the mode that is highest in r²SCAN, though it may not be that method's own highest. It's r²SCAN's value times their ratio, which may be from a smaller cell or fewer k-points. A small v is a vacancy. For modes of heavier atoms, r²SCAN passed a check against 45 measured lines in semiconductors, with none in an oxide. It found no mode for one. Its harmonic values of the rest were 2.0% off on average and 9% at worst, and its changes between defects in one host were 8% off, with the right sign in 269 of the 270 that were over 3%. HSE06 was about 2% off, and PBEsol and RPBE 3 to 4% too low."], "members": [{"member": "-3", "note": "In r²SCAN it lies 9% above the host's phonon bands. It's mostly a motion of the atoms about the light ones. It's sensitive to the cell's size.", "r²SCAN": 957.0, "PBEsol": 928.0, "RPBE": 938.0}, {"member": "-1", "note": "In r²SCAN it lies 13% above the host's phonon bands. The light atom with the largest share is O (22%), which is nearest to Al at 1.85 Å and Al at 1.88 Å.", "r²SCAN": 988.0, "HSE06": 988.0, "PBEsol": 961.0, "RPBE": 971.0}, {"member": "+1", "note": "In r²SCAN it lies 31% above the host's phonon bands. The light atom with the largest share is O (57%), which is nearest to O at 1.41 Å and Si at 1.65 Å.", "r²SCAN": 1145.0, "HSE06": 1246.0, "PBEsol": 1104.0, "RPBE": 1100.0}], "agreement": {"margin": 10.0, "all methods": {"on_each_member's_sign": {"agree": 3, "disagree": 0}, "on_each_pair's_order": {"agree": 3, "disagree": 0}}, "PBEsol against r²SCAN": {"on_each_member's_sign": {"agree": 3, "disagree": 0}, "on_each_pair's_order": {"agree": 3, "disagree": 0}, "mean_difference": -32.3, "mean_absolute_difference_as_percent_of_the_mean_size": 3.1, "mean_absolute_difference_in_changes_between_members_as_percent_of_their_mean_size": 7.4}, "RPBE against r²SCAN": {"on_each_member's_sign": {"agree": 3, "disagree": 0}, "on_each_pair's_order": {"agree": 3, "disagree": 0}, "mean_difference": -27.0, "mean_absolute_difference_as_percent_of_the_mean_size": 2.6, "mean_absolute_difference_in_changes_between_members_as_percent_of_their_mean_size": 14.9}, "HSE06 against r²SCAN": {"on_each_member's_sign": {"agree": 2, "disagree": 0}, "on_each_pair's_order": {"agree": 1, "disagree": 0}, "mean_difference": 50.5, "mean_absolute_difference_as_percent_of_the_mean_size": 4.7, "mean_absolute_difference_in_changes_between_members_as_percent_of_their_mean_size": 64.3}}}]}